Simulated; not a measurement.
{"formula": "Ca7Pt4Sn13", "space_group": "P4/m", "property": "plasma frequency and Fermi velocity", "method": {"name": "r²SCAN", "program": "The DFT code and BoltzTraP2 26.3.1", "known_error": "In our tests on 28 metals, its plasma frequencies missed the measured ones by 13% in the median and were mostly too high, most of all in the magnets Fe and FeSn, at 1.7 and 2.6 times the measured."}, "notes": ["BoltzTraP2 interpolated the bands from 358 irreducible k-points. The sums over the Fermi surface are at 300 K, without spin–orbit coupling. The plasma frequency is Drude's, unscreened. All electrons are taken to have one mean free path λ, which isn't calculated. Correlations that make electrons heavier are left out."], "values": {"plasma_frequency_eV": 2.58, "rms_fermi_velocity_1e5_m_per_s": 3.84, "resistivity_times_mean_free_path_1e-16_ohm_m2": 30.8, "lowest_plasma_frequency_eV": 1.97, "highest_plasma_frequency_eV": 3.49, "resistivity_times_mean_free_path_along_best_axis_1e-16_ohm_m2": 17.8, "resistivity_times_mean_free_path_along_worst_axis_1e-16_ohm_m2": 48.8}, "structure": {"cell": {"a": 11.405, "c": 4.693}, "sites": [["Ca", "1a", 0, 0, 0], ["Ca", "2f", 0, 0.5, 0.5], ["Ca", "4k", 0.3302, 0.3313, 0.5], ["Pt", "4j", 0.1211, 0.7208, 0], ["Sn", "1c", 0.5, 0.5, 0], ["Sn", "4j", 0.1131, 0.2899, 0], ["Sn", "4j", 0.2231, 0.5115, 0], ["Sn", "4k", 0.0724, 0.817, 0.5]], "relaxed_in": "r²SCAN", "starting_structure": "a guess, made by putting other elements into another crystal's structure, and relaxing or resizing it with learned potentials"}, "ground_state": {"method": "r²SCAN", "program": "dft", "energy_above_hull_meV_per_atom": 32, "magnetic_order": "none"}, "notes_on_the_results": {"notes": ["The plasma frequency is 1.97 eV in the ab plane and 3.49 along c, with a root mean square of 2.58. On their own k-mesh, these sums have 0.44 states per eV and atom at the Fermi level.", "The resistivity times λ is 48.8 × 10⁻¹⁶ Ω m² in the ab plane and 17.8 along c, with a harmonic mean of 30.8."]}, "run_times": {"this_property": ["r²SCAN single point with band energies, 7 runs (24 atoms, 80 k-points): from 29 s (bands at 24 k-points) to 3.7 min (bands at 320 k-points) on 16 vCPUs, summing to 11 min.", "BoltzTraP2, band interpolation and Boltzmann transport, 4 runs (24 atoms, 10 bands): from 3 s (24 irreducible k-points) to 4 s (358 irreducible k-points) on 4 vCPUs (AMD EPYC), summing to 13 s.", "Together these used 3.1 vCPU-hours."]}}